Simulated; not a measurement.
{"property": "how strain changes a point defect's energies", "host": "fluorite-type CaF2", "formula": "CaF2", "defect": "Y on a site of Ca paired with an interstitial F", "symbol": "Y_Ca–F_i", "method": "Plane-wave PAW DFT, in a supercell of 120 sites with one k-point away from Γ, Gaussian smearing of 0.01 eV and no symmetry, at 0 K and without vibrations, dispersion or spin–orbit coupling. Each charge starts from its own lowest site, structure and spin, which a search of many sites, rebonded shapes and random moves had found in r²SCAN and HSE06, without strain and with an older build. HSE06 relaxed the atoms to 0.005 eV/Å without strain, and to 0.01 at each strain of the series. DD-r²SCAN and r²SCAN each moved the atoms again, without strain. Each method has its own lattice and elastic constants, and its cutoff's middle is 510 eV in HSE06, 570 eV in DD-r²SCAN and 570 eV in r²SCAN. DD-r²SCAN is a dielectric-dependent global hybrid on r²SCAN, whose 45.6% of exact exchange is the inverse of r²SCAN's optical permittivity. G₀W₀ gives only the slope of the host's gap, on r²SCAN's orbitals and lattice and among 4×4×4 k-points. Each relaxed cell was searched for lower electronic states, with an open shell's net spin held. A strained one starts from the unstrained structure and magnetic order, so another form may come lower under strain. Dipoles come from the stress less the perfect supercell's, averaged over the defect's own symmetry. Charged formation energies have Kumagai and Oba's correction, with r²SCAN's static permittivity and its slope in the strain. Their dipoles take the band edge's own slope, in place of the program's estimated offset.", "known_error": "Against measurements, and as a share of their mean size, HSE06 missed the volumes of 12 dopants in Si, Ge, GaAs and diamond by 20% on average, the pressure shifts of 16 levels in Si, Ge, GaAs and InP by 19%, and the traceless dipoles of 6 defects in Si and diamond by 26%, with every clear sign right. Most of those levels' shifts are largely the band's own. No other host was checked, and so no oxide or nitride.", "definitions": "Strain and stress are positive in tension. The conventional cell's a lies along x and its b in the plane of x and y, and tensors are listed as xx, yy, zz, yz, xz and xy. The elastic dipole is minus the formation energy's slope in the strain, with the atoms' chemical potentials fixed. The relaxation volume is that energy's slope in the pressure, where 1 Å³ is 6.24 meV/GPa. It's the crystal's change of volume at a fixed number of sites. An atom's listed neighbours are only its nearest, and may leave out bonds that are over about a tenth longer. A charged defect's values depend on where its electrons go, and have the Fermi level tied to the valence band's top unless they name the conduction band. Where a strain splits either edge, dipoles and slopes take its mean, while the series takes the highest valence state and the lowest conduction one. Under biaxial strain the crystal is a film on the named plane with a free face, and under uniaxial stress a bar along the named direction with free sides, both by linear elasticity. Slopes are for the printed orientation under each equivalent plane or direction. The series takes at each sign the one that lowers the energy most, as if the defect could turn. Each charge is oriented and turned by itself, so the difference of two charges' printed slopes needn't be a level's.", "notes": ["By the search it can also take the charge -2 and -1, at which it wasn't strained.", "All the methods share a supercell and k-point that needn't have the host's symmetry. Where an unpaired electron has nearly equal orbitals to choose from, that can pick one or turn the dipole."], "host_crystal": {"space_group": "Fm-3m", "a_b_c_Å": {"HSE06": [5.468, 5.468, 5.468], "DD-r²SCAN": [5.404, 5.404, 5.404], "r²SCAN": [5.438, 5.438, 5.438]}, "volume_per_atom_Å3": {"HSE06": 13.62, "DD-r²SCAN": 13.15, "r²SCAN": 13.4}, "bulk_modulus_GPa": {"HSE06": 83, "DD-r²SCAN": 95, "r²SCAN": 89}, "elastic_constants_in_HSE06_GPa": {"C11": 165, "C12": 43, "C44": 32}, "band_gap_eV": {"HSE06": 9.34, "DD-r²SCAN": 12.89, "r²SCAN": 8.03}, "gap_under_pressure_meV_per_GPa": {"HSE06": 76.0, "DD-r²SCAN": 70.9, "r²SCAN": 67.1, "G₀W₀": 65.9}, "dipole_to_add_per_unit_charge_for_the_conduction_band_in_HSE06_eV": [6.3, 6.3, 6.3, 0.0, 0.0, 0.0]}, "states": [{"charge": 1, "net_spin_μB": 1, "structure_in_HSE06": {"point_group_within_0.04_Å": "m", "in_words": "One Y has 8 F at 2.27 to 2.30 Å, and lies on a site of Ca, which in the perfect crystal has 8 neighbours at a mean 2.37 Å. One F lies between the sites, with 1 F at 1.92 Å and 1 Ca at 2.56 Å. The largest moments, in μB, are 0.61 on F and 0.35 on F.", "nearest_atoms_Å": ["Y 0.10 1.48 0.10", "F -0.10 -1.48 -0.10", "F -1.22 -2.56 -1.22", "F -1.26 0.30 -1.28", "F -1.19 2.81 1.43", "F 1.41 0.14 1.41", "F 1.43 2.77 1.44", "F -1.19 2.86 -1.20", "F 1.43 2.83 -1.19", "F 1.47 0.22 -1.25", "F -1.25 0.22 1.47", "Ca 0.17 -4.01 0.18"]}, "Bader_charges_and_volumes_in_HSE06": "Y +2.45 e and 11.8 Å³; F -0.34 e and 10.2 Å³; the perfect host's Ca +1.71 e and 11.4 Å³; the perfect host's F -0.86 e and 14.6 Å³", "elastic_dipole_eV": {"HSE06": [3.4, 3.9, 3.4, -0.7, -1.0, -0.7], "DD-r²SCAN": [3.5, 3.9, 3.5, -1.1, -1.4, -1.1], "r²SCAN": [3.4, 3.7, 3.4, -0.9, -1.2, -0.9]}, "relaxation_volume_Å3": {"HSE06": 6.8, "DD-r²SCAN": 6.1, "r²SCAN": 6.3}, "relaxation_volume_with_the_Fermi_level_at_the_conduction_band_Å3": {"HSE06": 19.0, "DD-r²SCAN": 17.5, "r²SCAN": 17.0}, "slopes_of_the_formation_energy": {"meV_per_%_of_biaxial_strain": {"(0 0 1), (1 0 0)": {"HSE06": -55, "DD-r²SCAN": -54, "r²SCAN": -52}, "(0 1 0)": {"HSE06": -48, "DD-r²SCAN": -48, "r²SCAN": -47}}, "meV_per_%_of_strain_under_uniaxial_stress": {"[1 1 0], [0 1 1]": {"HSE06": -3, "DD-r²SCAN": 1, "r²SCAN": 0}, "[1 -1 0], [0 1 -1]": {"HSE06": -25, "DD-r²SCAN": -31, "r²SCAN": -28}, "[1 0 -1]": {"HSE06": -28, "DD-r²SCAN": -33, "r²SCAN": -30}, "[1 0 1]": {"HSE06": 3, "DD-r²SCAN": 6, "r²SCAN": 5}}}}, {"charge": 0, "net_spin_μB": 0, "structure_in_HSE06": {"point_group_within_0.1_Å": "4mm", "in_words": "One Y has 9 F at 2.28 to 2.38 Å, and lies 0.17 Å from a site of Ca, which in the perfect crystal has 8 neighbours at a mean 2.37 Å. One F lies between the sites, with 1 Y at 2.36 Å, 4 F at 2.42 to 2.43 Å, 4 F at 2.59 to 2.60 Å and 4 Ca at 2.65 to 2.67 Å.", "nearest_atoms_Å": ["F 0.00 0.00 -1.18", "Y 0.00 0.00 1.18", "F -1.43 -1.44 0.15", "F -1.43 1.44 0.14", "F 1.44 1.44 0.14", "F 1.44 -1.43 0.14", "F 1.31 -1.30 2.68", "F -1.30 -1.31 2.68", "F 1.31 1.31 2.68", "F -1.30 1.30 2.68", "F 1.44 1.44 -2.80", "F 1.44 -1.43 -2.80", "F -1.43 1.44 -2.80", "F -1.43 -1.43 -2.81", "Ca -2.65 0.00 -1.40", "Ca 0.00 -2.65 -1.40", "Ca 2.66 0.00 -1.40", "Ca 0.00 2.66 -1.40"]}, "Bader_charges_and_volumes_in_HSE06": "Y +2.44 e and 11.8 Å³; F -0.84 e and 11.2 Å³", "elastic_dipole_eV": {"HSE06": [2.0, 2.0, 1.7, 0.0, 0.0, 0.0], "DD-r²SCAN": [2.1, 2.1, 1.8, 0.0, 0.0, 0.0], "r²SCAN": [2.3, 2.3, 2.0, 0.0, 0.0, 0.0]}, "relaxation_volume_Å3": {"HSE06": 3.6, "DD-r²SCAN": 3.4, "r²SCAN": 3.9}, "slopes_of_the_formation_energy": {"meV_per_%_of_biaxial_strain": {"(0 0 1)": {"HSE06": -31, "DD-r²SCAN": -32, "r²SCAN": -35}, "(0 1 0), (1 0 0)": {"HSE06": -27, "DD-r²SCAN": -27, "r²SCAN": -30}}, "meV_per_%_of_strain_under_uniaxial_stress": {"[1 1 0], [1 -1 0]": {"HSE06": -8, "DD-r²SCAN": -9, "r²SCAN": -9}, "[1 0 -1], [0 1 1], [1 0 1], [0 1 -1]": {"HSE06": -7, "DD-r²SCAN": -8, "r²SCAN": -8}}}}], "levels": [{"transition": "(+1/0)", "above_the_valence_band_eV": {"HSE06": 1.41, "DD-r²SCAN": 3.49, "r²SCAN": 0.41}, "growth_of_its_distance_from_the_valence_band_meV_per_GPa": {"HSE06": -20, "DD-r²SCAN": -17, "r²SCAN": -15}, "growth_of_its_distance_from_the_conduction_band_meV_per_GPa": {"HSE06": 96, "DD-r²SCAN": 88, "r²SCAN": 82}}], "agreement_of_the_methods": "Each of the defect's volumes and slopes has 3 methods. Of the 12 that aren't close to zero, they agree on every sign, and their range is a median 12% of the largest size. They agree on the order of the charges' volumes.", "series_in_HSE06": {"hydrostatic_pressure": {"volume_change_%": [-1.5, 0.0, 1.5], "pressure_GPa": [1.3, 0.0, -1.21], "band_gap_eV": [9.437, 9.341, 9.246], "charge_+1": {"change_in_formation_energy_meV": [54, 0, -51], "the_same_at_the_conduction_band_meV": [150, 0, -146], "mean_distance_from_Y_to_its_8_nearest_F_Å": [2.28, 2.287, 2.294], "mean_distance_from_F_to_its_1_nearest_F_Å": [1.916, 1.916, 1.916]}, "charge_0": {"change_in_formation_energy_meV": [30, 0, -27], "mean_distance_from_Y_to_its_9_nearest_F_Å": [2.326, 2.334, 2.342], "mean_distance_from_F_to_its_1_nearest_Y_Å": [2.359, 2.363, 2.36]}, "(+1/0)_above_the_valence_band_eV": [1.382, 1.407, 1.431]}, "biaxial_strain_on_(0 0 1)_unless_another_is_named": {"strain_%": [-2.0, -1.0, 0.0, 1.0, 2.0], "stress_GPa": [-3.94, -1.91, 0.0, 1.8, 3.49], "volume_change_per_unit_strain": 1.48, "band_gap_eV": [9.45, 9.402, 9.341, 9.188, 9.03], "rise_of_the_valence_top_beyond_its_mean_slope_meV": [63, 29, 0, 56, 113], "charge_+1": {"plane": ["(0 1 0)", "(0 1 0)", null, "(0 0 1)", "(0 0 1)"], "change_in_formation_energy_meV": [155, 76, 0, 1, 2], "the_same_at_the_conduction_band_meV": [265, 137, 0, -152, -308], "mean_distance_from_Y_to_its_8_nearest_F_Å": [2.271, 2.279, 2.287, 2.294, 2.3], "mean_distance_from_F_to_its_1_nearest_F_Å": [1.919, 1.916, 1.916, 1.914, 1.913]}, "charge_0": {"plane": ["(0 1 0)", "(0 1 0)", null, "(0 0 1)", "(0 0 1)"], "change_in_formation_energy_meV": [48, 25, 0, -32, -68], "mean_distance_from_Y_to_its_9_nearest_F_Å": [2.318, 2.326, 2.334, 2.342, 2.351], "mean_distance_from_F_to_its_1_nearest_Y_Å": [2.332, 2.348, 2.363, 2.334, 2.31]}, "(+1/0)_above_the_valence_band_eV": [1.299, 1.356, 1.407, 1.373, 1.336]}, "uniaxial_stress_along_[1 1 0]_unless_another_is_named": {"strain_%": [-1.0, 0.0, 1.0], "stress_GPa": [-0.98, 0.0, 0.94], "volume_change_per_unit_strain": 0.38, "band_gap_eV": [9.358, 9.341, 9.302], "rise_of_the_valence_top_beyond_its_mean_slope_meV": [7, 0, 14], "charge_+1": {"direction": ["[1 0 1]", null, "[1 0 -1]"], "change_in_formation_energy_meV": [5, 0, -12], "the_same_at_the_conduction_band_meV": [22, 0, -51], "mean_distance_from_Y_to_its_8_nearest_F_Å": [2.285, 2.287, 2.29], "mean_distance_from_F_to_its_1_nearest_F_Å": [1.915, 1.916, 1.916]}, "charge_0": {"direction": ["[1 0 -1]", null, "[1 1 0]"], "change_in_formation_energy_meV": [8, 0, -6], "mean_distance_from_Y_to_its_9_nearest_F_Å": [2.332, 2.334, 2.336], "mean_distance_from_F_to_its_1_nearest_Y_Å": [2.357, 2.363, 2.353]}, "(+1/0)_above_the_valence_band_eV": [1.41, 1.407, 1.412]}}, "run_times": ["HSE06 relaxation and search for lower states of the perfect supercell, in the DFT code (120 atoms): 22 s on one H200.", "HSE06 relaxation and search for lower states, in the DFT code, 2 runs (121 atoms): 27 to 41 s each on one H100.", "HSE06 relaxations and searches for lower states under strain of the perfect supercell, in the DFT code, 5 runs (120 atoms): 42 to 66 s each on one H200.", "HSE06 relaxations and searches for lower states under strain of the perfect supercell, in the DFT code (120 atoms): 7,676 s on 8 vCPUs (Intel Xeon).", "HSE06 relaxations and searches for lower states under strain, in the DFT code, 2 runs (121 atoms): 137 to 169 s each on one H100.", "DD-r²SCAN relaxation and search for lower states of the perfect supercell, in the DFT code (120 atoms): 37 s on one H200.", "DD-r²SCAN relaxation and search for lower states, in the DFT code, 2 runs (121 atoms): 35 to 54 s each on one H100.", "r²SCAN relaxation and search for lower states of the perfect supercell, in the DFT code (120 atoms): 142 s on 8 vCPUs (AMD EPYC).", "r²SCAN relaxation and search for lower states, in the DFT code, 2 runs (121 atoms): 179 to 324 s each on 8 vCPUs (AMD EPYC 9755)."]}